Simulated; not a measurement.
{"material": "I4mm Pb₂ZrTiO₆(110) [perovskite (100)] on F-43m ZnSe(100)", "family": "junctions of semiconductors and insulators", "design": {"substrate": "ZnSe", "film": "Pb2ZrTiO6", "fit": 1}, "method": "One abrupt interface between two stoichiometric slabs in vacuum, at 0 K, with the film strained to the substrate. The bulk runs that line the slabs up are on that build too, but HSE06's edges are from an earlier one, and keep the places that they have there against the middle of r²SCAN+rVV10's gap. Indices are on the axes of each space group's standard setting. Each crystal was relaxed beforehand in r²SCAN+rVV10 in VASP. The learned potential PET-MAD ranked its faces and endings, and with D3 chose the arrangement, and but for magnetic metals and some other magnets set the film's thinning and inner displacements and each slab's far face, which DFT at first holds as they are. On earlier builds of our DFT code (PAW, 480 eV, dipole correction), r²SCAN+rVV10 first relaxed up to 6 Å on each side of the interface, and the same atoms of each slab alone, for up to three pairs of endings. The reported pair is the one that then had the highest work of separation less the cost of its two cuts, which is the potential's less what the bare slabs gain in DFT. Our DFT code's own optimiser moved every atom of the film, in the joined cell and alone, and the substrate's outer layers in the joined cell. The bare substrate stayed as it was. Band edges are those of the unstrained bulk crystals in HSE06, plus any spin–orbit shift, lined up by the atoms' potentials in each slab's middle, and followed to the interface along any field there. The spin–orbit shifts of Pb₂ZrTiO₆ are HSE06's own, on that build. They're how far the whole zone's edges move, against the mean potential, when the coupling is turned on. The spin–orbit shifts of ZnSe are from r²SCAN in VASP.", "check_against_measurements": {"summary": "The valence offsets were compared with published measurements on 103 pairs, whatever face was measured, and the conduction offsets on 40, many of them derived from measured gaps. They were 0.91 and 0.93 eV off (root mean square). Half of the valence offsets were within 0.38 eV, but 19 missed by over 1 eV, and the worst by 3.9 eV. Sorted afterwards, those with a face that is said to be made neutral by a partly filled plane, or with a warning of a field, did no better than predicting no change, and those with a gap of over 6 eV were about 1.2 eV off. The work and the dipole are unchecked. About a fifth of the library was added after this comparison: most of its magnets, ordered alloys and semimetals, every crystal of over 24 atoms, and those with Pr, Nd or a noble gas.", "properties": {"valence offset": {"bar": "missed, with a mean error in a change of 0.92 eV, against a bar of 0.35 and 1.76 for predicting no change", "least_change_taken_as_resolved": "0.95 eV"}, "conduction offset": {"bar": "missed, with a mean error in a change of 0.70 eV, against a bar of 0.35 and 1.42 for predicting no change", "least_change_taken_as_resolved": "0.95 eV"}}}, "known_limit": "Our DFT code often warns that a k-mesh, which is shifted off Γ, lacks the crystal's symmetry. For 107 bulk crystals with that warning, the HSE06 gaps were within 0.1 eV of VASP's. Its effect on the slabs is untested.", "warnings": ["Pb₂ZrTiO₆ is a small ordered cell, which stands for a crystal whose mixed atoms are usually disordered. Its gap and band edges may differ from a random one's by a few tenths of an eV.", "Nothing tests how far the two crystals would react in time, or whether this interface could be grown. Other faces, endings or oxygen contents can give very different values."], "caution": "Some of these results are doubtful; see the notes after them.", "substrate": {"formula": "ZnSe", "space_group": "F-43m", "lattice_lengths_A": [5.645, 5.645, 5.645], "face": "(100)", "cells_in_the_ending": 2, "outer_planes_before_relaxing": "Zn, Se₂ at 1.4 Å, Zn₂ at 2.8 Å", "on_the_relaxed_bare_face": "each element's outermost atom lies at a depth of 0.0 Å for Zn and 0.1 Å for Se", "hse06_gap_eV": 2.34, "r2scan_rvv10_gap_without_spin_orbit_coupling_eV": 1.88, "spin_orbit_coupling_included": true, "bare_ionisation_energy_eV": 5.85, "bare_electron_affinity_eV": 3.51}, "film": {"formula": "Pb2ZrTiO6", "space_group": "I4mm", "lattice_lengths_A": [5.683, 5.683, 8.287], "face": "(110)", "cells_in_the_ending": 1, "outer_planes_before_relaxing": "ZrTiO₄, Pb₂O₂ at 2.0 Å", "on_the_relaxed_bare_face": "each element's outermost atom lies at a depth of 0.0 Å for O, 0.3 Å for Zr, 0.4 Å for Ti and 2.0 Å for Pb", "note": "The lattice lengths are the unstrained crystal's, and the bare levels the strained film's.", "hse06_gap_eV": 3.11, "r2scan_rvv10_gap_without_spin_orbit_coupling_eV": 2.58, "spin_orbit_coupling_included": true, "bare_ionisation_energy_eV": 5.92, "bare_electron_affinity_eV": 2.81}, "fit": "1 cell of Pb₂ZrTiO₆(110) on 2 of ZnSe(100), with [1-1-1] along [001], in 31.9 Å² and 78 atoms; the film is strained by −0.7% and −3.7% in the plane, and started at +3.0% along its normal", "values": {"valence_offset_eV": -0.78, "conduction_offset_eV": -0.01, "work_of_separation_J_per_m2": 1.07, "shortest_distance_across_A": 1.94, "interface_dipole_eV": -0.7, "alignment": "between types I and II, as the two conduction edges are nearly level"}, "standard_errors": {}, "definitions": {"valence_offset_eV": "The film's valence edge less the substrate's.", "conduction_offset_eV": "The film's conduction edge less the substrate's.", "work_of_separation_J_per_m2": "The energy to part the interface into two relaxed slabs, with the film still strained.", "shortest_distance_across_A": "The shortest distance between an atom of the substrate and one of the film.", "interface_dipole_eV": "How far joining raises the film's levels against the substrate's, from where a common vacuum level puts them."}, "search": ["the learned potential PET-MAD, with D3's dispersion, relaxed 64 placings of 4 pairs of endings, and has a work of separation of 1.26 J/m² for this one", "ZnSe(100) is made neutral by a partly filled outer plane, and ends, before relaxing and in 2 cells of its face, in Zn, Se₂ at 1.4 Å, Zn₂ at 2.8 Å", "Pb₂ZrTiO₆ ends, before relaxing and in one cell of its face, in ZrTiO₄, Pb₂O₂ at 2.0 Å", "Pb₂ZrTiO₆'s indices are on its ordered cell's axes, and its (110) is the (100) face of its parent perovskite"], "other_endings": null, "bonding": "shortest distance across 1.94 Å (O–Zn, the film's atom first); contacts within 1.17 times their covalent radii and 0.7 Å of both atoms' shortest: O–Zn 3.1 per nm² at 1.94 Å, Zr–Se 3.1 per nm² at 2.92 Å, Ti–Se 3.1 per nm² at 3.01 Å", "structure": {"cell_A": [[3.991, 3.991, 0.0], [-3.991, 3.991, 0.0], [0.0, 0.0, 51.84]], "symbols": "Zn Se Se Zn Zn Se Se Zn Zn Se Se Zn Zn Se Se Zn Zn Se Se Zn Zn Se Se Zn Zn Se Se Zn O Pb Pb O Zr Ti O O O O O Pb Pb O Zr Ti O O O O O Pb Pb O Zr Ti O O O O O Pb Pb O Zr Ti O O O O O Pb Pb O Zr Ti O O O O", "substrate_atoms": 28, "positions_from_the_learned_potential_A": [[1.99, 2.0, 6.58], [-0.25, 2.0, 6.7], [0.24, 5.99, 6.7], [3.99, 3.99, 8.16], [-0.0, 3.99, 8.16], [1.99, 3.98, 9.59], [-2.0, 4.0, 9.59], [2.0, 2.0, 11.0], [2.0, 5.99, 11.0], [-0.0, 2.0, 12.41], [-0.0, 5.99, 12.41], [0.0, 0.0, 13.83], [0.0, 3.99, 13.83], [2.0, 3.99, 15.24], [-2.0, 3.99, 15.24], [2.0, 2.0, 16.65], [-2.0, 2.0, 16.65], [0.0, 2.0, 18.06], [0.0, 5.99, 18.06], [-3.99, 3.99, 19.5], [0.0, 3.99, 19.48], [1.99, 3.99, 20.87], [-1.98, 3.99, 20.87], [-1.97, 5.98, 22.32], [1.97, 5.98, 22.33], [0.0, 1.82, 23.67], [-0.01, 6.21, 23.7], [0.02, 4.02, 24.47], [-0.46, 2.12, 45.1], [2.21, 4.26, 45.24], [-1.59, 4.16, 45.26], [0.25, 5.5, 44.99], [0.07, 1.96, 43.12], [0.13, 5.93, 43.13], [0.33, 3.92, 42.83], [3.52, 3.81, 43.26], [-2.07, 2.21, 42.85], [-1.95, 5.38, 43.28], [-0.22, 5.97, 41.1], [-1.81, 4.07, 41.13], [2.21, 3.98, 41.1], [0.09, 1.71, 40.99], [0.09, 5.93, 39.06], [0.1, 1.93, 39.07], [-0.0, 7.93, 38.84], [-0.07, 3.81, 38.87], [-2.03, 5.83, 38.85], [2.09, 5.78, 38.86], [-0.03, 1.83, 36.91], [2.23, 4.08, 37.11], [-1.81, 4.05, 37.1], [0.01, 5.8, 36.8], [0.09, 1.94, 34.92], [0.1, 5.92, 34.93], [-0.0, 3.94, 34.7], [-0.07, 7.8, 34.73], [1.96, 5.83, 34.71], [-1.9, 5.78, 34.72], [-0.03, 5.82, 32.77], [-1.77, 4.08, 32.97], [2.18, 4.05, 32.97], [0.01, 1.81, 32.66], [0.08, 5.92, 30.76], [0.07, 1.96, 30.75], [-3.75, 3.93, 30.49], [-0.32, 3.8, 30.76], [1.95, 2.12, 30.62], [2.08, 5.51, 30.71], [-0.07, 2.04, 28.67], [2.15, 3.98, 28.75], [-1.88, 3.96, 28.64], [0.09, 5.64, 28.63], [0.08, 1.87, 26.68], [0.1, 5.94, 26.82], [0.11, 3.94, 26.36], [-0.04, 7.8, 26.84], [1.95, 5.94, 26.61], [-1.87, 5.75, 26.7]], "relaxed_positions_A": [[1.99, 2.0, 6.58], [-0.25, 2.0, 6.7], [0.24, 5.99, 6.7], [3.99, 3.99, 8.16], [-0.0, 3.99, 8.16], [1.99, 3.98, 9.59], [-2.0, 4.0, 9.59], [2.0, 2.0, 11.0], [2.0, 5.99, 11.0], [-0.0, 2.0, 12.41], [0.0, 5.99, 12.41], [0.0, 0.0, 13.83], [-0.0, 3.99, 13.83], [2.0, 3.99, 15.24], [-2.0, 3.99, 15.24], [2.0, 2.0, 16.65], [-2.0, 2.0, 16.65], [-0.0, 2.0, 18.06], [0.0, 5.99, 18.06], [-3.99, 3.99, 19.48], [-0.0, 3.99, 19.46], [1.98, 4.0, 20.87], [-1.98, 3.99, 20.88], [-1.96, 5.99, 22.29], [1.95, 5.98, 22.3], [0.0, 1.79, 23.68], [-0.01, 6.23, 23.74], [-0.05, 4.01, 24.39], [-0.47, 2.13, 44.79], [2.26, 4.25, 44.96], [-1.55, 4.17, 45.0], [0.31, 5.44, 44.7], [0.11, 1.92, 42.8], [0.13, 5.91, 42.82], [0.29, 3.89, 42.53], [3.56, 3.78, 43.07], [-2.07, 2.13, 42.53], [-1.93, 5.37, 43.08], [-0.27, 6.0, 40.85], [-1.79, 4.0, 40.78], [2.18, 4.0, 40.75], [0.18, 1.6, 40.73], [0.09, 5.91, 38.76], [0.09, 1.92, 38.74], [-0.16, 7.91, 38.57], [0.13, 3.79, 38.93], [-2.03, 5.67, 38.57], [2.09, 5.95, 38.93], [-0.17, 1.96, 36.77], [2.19, 4.0, 36.73], [-1.84, 4.02, 36.7], [0.1, 5.65, 36.66], [0.08, 1.93, 34.68], [0.08, 5.92, 34.7], [0.16, 3.93, 34.48], [-0.21, 7.79, 34.86], [1.95, 6.01, 34.53], [-1.91, 5.61, 34.83], [-0.19, 6.02, 32.72], [-1.82, 4.03, 32.66], [2.17, 4.02, 32.63], [0.14, 1.61, 32.6], [0.08, 5.92, 30.67], [0.07, 1.93, 30.62], [-4.17, 3.93, 30.4], [0.18, 3.8, 30.85], [1.96, 1.65, 30.5], [2.1, 6.0, 30.79], [-0.08, 2.08, 28.63], [2.09, 3.9, 28.51], [-1.91, 3.99, 28.54], [0.08, 5.6, 28.57], [0.03, 1.87, 26.6], [0.08, 5.91, 26.74], [-0.08, 3.94, 26.33], [0.04, 7.79, 26.86], [1.93, 5.77, 26.59], [-1.92, 5.89, 26.76]], "largest_force_eV_per_A": 0.01}, "notes_on_the_results": {"warnings": ["ZnSe's bare levels, and so the dipole, are those of its partly filled plane, and may be far from a real surface's. So may the line-up, where the crystals hardly bond.", "Alone, the slab of ZnSe has rearranged, moving an atom of Zn by 1.2 Å, much as in the joined cell. Its bare levels are that slab's, and the work is measured against it.", "In the joined cell, through much of the slab of Pb₂ZrTiO₆, some distances between neighbours have changed by about 0.3 Å beyond any strain, so it may no longer have the structure that is named.", "The film is thin, and has vacuum above it, so one under an electrode could keep more polarisation. Where the cell is wide enough, it may have lost its field by splitting into columns that are polarised in opposite directions, in a pattern that depends on the cell and can differ between the joined cell and the film alone. The comparison with measurements had nearly rigid films, and doesn't test a freed one.", "The pairs of endings were ranked with nearly rigid films, and another could come first if its film were freed too. The standard errors don't allow for that, or for a tie.", "The comparison with measurements had no search of the whole zone, and took every spin–orbit shift from r²SCAN, so it doesn't test how the edges of Pb₂ZrTiO₆ are found here.", "Only the first pair of endings had its film freed, so the others' values aren't given."], "why_null": "Values of other_endings that aren't known to be sound are left out."}, "run_times": ["structure search with the learned potential PET-MAD and D3 (78 atoms): 235 s on 16 vCPUs (Intel Xeon).", "r²SCAN+rVV10 potentials and edges of a bulk crystal in our DFT code, 2 runs (2 to 10 atoms): 5 to 7 s each on 16 vCPUs (AMD EPYC, Intel Xeon).", "HSE06 band edges of a bulk crystal in our DFT code, 2 runs (2 to 10 atoms): 6 to 39 s each on 16 vCPUs (AMD EPYC, Intel Xeon).", "r²SCAN+rVV10 relaxation of a slab in our DFT code, 7 runs (28 to 78 atoms): 22 to 281 s each on 16 vCPUs (AMD EPYC, Intel Xeon).", "r²SCAN+rVV10 single point of a slab in our DFT code, 7 runs (28 to 78 atoms): 13 to 115 s each on 16 vCPUs (AMD EPYC, Intel Xeon).", "r²SCAN+rVV10 single point of a slab in our DFT code, 5 runs (28 to 78 atoms): 21 to 414 s each on 8 vCPUs (AMD EPYC, Intel Xeon).", "potentials and band edges of a bulk crystal in our DFT code, in r²SCAN+rVV10, 2 runs (2 to 10 atoms): 5 to 8 s each on 16 vCPUs (AMD EPYC, Intel Xeon).", "r²SCAN+rVV10 relaxation of a slab in our DFT code, by its own optimiser, 2 runs (50 to 78 atoms): 19 to 35 s each on one H200.", "HSE06 band edges of ZnSe, at listed points and over the zone, in our DFT code (2 atoms): 10 s on 16 vCPUs (Intel Xeon).", "HSE06 band edges of Pb₂ZrTiO₆, at listed points and over the zone, in our DFT code (10 atoms): 21 s on 16 vCPUs (AMD EPYC).", "HSE06 band edges of Pb₂ZrTiO₆ over the zone, without and with spin–orbit coupling, each started from r²SCAN, in our DFT code (10 atoms): 351 s on 16 vCPUs (Intel Xeon)."]}